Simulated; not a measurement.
{"formula": "Ce2GdRu2", "space_group": "C2/c", "property": "orbital make-up of the electronic states", "method": {"name": "r²SCAN, with Löwdin's projections of the states", "program": "our DFT code", "known_error": "In our tests on 61 crystals, our DFT code and VASP agreed within 0.05 eV on a centre and 1 point on a share nine times in ten, but another choice of orbitals often changes a share by 10 to 60% of itself, and typically moves a centre by 0.1 eV, or by 0.3 for an early metal's d and 0.7 for a metal's p."}, "notes": ["Our DFT code projects the states on free atoms' orbitals, made orthogonal by Löwdin's method, and our own script averages over energy, so counts and shares are approximate.", "A shell's centre is the mean energy of the middle 80% of its filled states, over all its element's atoms, and its marks are the means around their 10% and 90% points. Its count includes its share of the bonds, so a formally empty shell has one too.", "r²SCAN puts Gd's filled 4f states about 3 eV too high, and its empty ones too low.", "Energies are from the Fermi level, and states are counted down to −12 eV, or −17 for Ce 5d and Gd 5d. A shell may have gaps between its marks, so its centre is a mean and needn't be a level. Weight in a distant band can pull a mark far out, and the centre too.", "Densities of states are of both spins, and are converged to about 5%, except beside narrow peaks and in dips. Those at the Fermi level are averaged over about 0.1 eV, so beside a steep edge they take in its tail.", "The rest of the states lies in shells that aren't named, such as most elements' outer s, or in no orbital, as between the atoms. Most metals' empty p shells aren't projected on, so their neighbours' counts and shares take in part of that weight.", "The d shells of Ce and Gd are wide enough to take in part of the neighbours' states, so their weight in the filled states and at the Fermi level can be too high.", "These states are calculated without spin–orbit coupling, which would split Ce 4f and Gd 4f.", "The remaining notes are on the crystal's structure and ground state.", "r²SCAN leaves the 4f electron of trivalent Ce at the Fermi level, which can make an insulator a metal. A partly filled 4f shell has several states in r²SCAN, and a calculation can end in one that is up to 0.1 eV per atom above the lowest.", "r²SCAN can choose the wrong magnetic order in a metal."], "structure": {"cell": {"a": 9.237, "b": 7.857, "c": 6.45, "beta": 99.99}, "sites": [["Ce", "8f", 0.1698, 0.0564, 0.4459], ["Gd", "4e", 0, 0.6315, 0.25], ["Ru", "8f", 0.1471, 0.2646, 0.1932]], "relaxed_in": "r²SCAN", "starting_structure": "a guess, made by putting other elements into another crystal's structure, and relaxing or resizing it with learned potentials"}, "values": {"filled_shells": {"Ce 5d": {"electrons_per_atom": 2.5, "centre_eV": -2.38, "lower_mark_eV": -3.7, "upper_mark_eV": -0.4}, "Ce 4f": {"electrons_per_atom": 1.1, "centre_eV": -1.51, "lower_mark_eV": -3.1, "upper_mark_eV": -0.1}, "Gd 5d": {"electrons_per_atom": 1.9, "centre_eV": -1.8, "lower_mark_eV": -3.4, "upper_mark_eV": -0.3}, "Gd 4f": {"electrons_per_atom": 7.0, "centre_eV": -5.53, "lower_mark_eV": -5.6, "upper_mark_eV": -5.5}, "Ru 4d": {"electrons_per_atom": 7.2, "centre_eV": -2.57, "lower_mark_eV": -3.6, "upper_mark_eV": -1.4}}, "states_at_the_fermi_level_per_eV_per_atom": 0.74, "mean_states_per_eV_per_atom_in_ranges_from_the_fermi_level": {"−1.5 to 0 eV": 0.79, "−0.3 to 0 eV": 0.87, "0 to 0.3 eV": 1.3, "0 to 1.5 eV": 4.08}, "shares_at_the_fermi_level_percent": {"Ce 4f": 40, "Ce 5d": 25, "Gd 5d": 12, "Ru 4d": 10, "Gd 4f": 1, "the rest": 12}, "states_at_the_fermi_level_per_eV_per_atom_of_its_element": {"Ce 5d": 0.47, "Ce 4f": 0.75, "Gd 5d": 0.44, "Gd 4f": 0.024, "Ru 4d": 0.19}}, "ground_state": {"method": "r²SCAN", "program": "our DFT code", "energy_above_hull_meV_per_atom": 19, "magnetic_order": "antiferromagnetic"}, "notes_on_the_results": {"notes": ["Within 1.5 eV of the Fermi level the density of states, per eV and atom and averaged over about 0.1 eV, is highest (6.69) at +0.65 eV. It stays above half of that from +0.38 to +1.33 eV. Within 1.5 eV of the Fermi level it is lowest (0.56) at −1.05 eV."]}, "run_times": {"this_property": ["Our DFT code, r²SCAN single point with density of states (20 atoms, 120 k-points, 792-point k-mesh for the density of states, spin-polarised): 3.8 min on 16 vCPUs (Intel Xeon)."]}}